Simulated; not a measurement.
{"formula": "Sr(OH)At", "space_group": "Pnma", "property": "orbital make-up of the electronic states", "method": {"name": "r²SCAN, with Löwdin's projections of the states", "program": "our DFT code", "known_error": "In our tests on 61 crystals, our DFT code and VASP agreed within 0.05 eV on a centre and 1 point on a share nine times in ten, but another choice of orbitals often changes a share by 10 to 60% of itself, and typically moves a centre by 0.1 eV, or by 0.3 for an early metal's d and 0.7 for a metal's p."}, "notes": ["Our DFT code projects the states on free atoms' orbitals, made orthogonal by Löwdin's method, and our own script averages over energy, so counts and shares are approximate.", "A shell's centre is the mean energy of the middle 80% of its filled states, over all its element's atoms, and its marks are the means around their 10% and 90% points. Its count includes its share of the bonds, so a formally empty shell has one too.", "What a shell has below the lowest energy that is counted, as in the 2s bands of N, O and F, is left out, so its count can be short.", "Energies are from the valence-band top, and states are counted down to −12 eV. A shell may have gaps between its marks, so its centre is a mean and needn't be a level. Weight in a distant band can pull a mark far out, and the centre too.", "The shares of the highest filled and the lowest empty state are means over any states that are degenerate with them. Those within 0.3 eV can differ, since a flatter band nearby can outweigh that state.", "The empty d shell of Sr is projected on for the shares, and not for the counts.", "The d shell of Sr is wide enough to take in part of the neighbours' states, so its weight in the filled states can be too high.", "These states are calculated without spin–orbit coupling, which would split At 6p.", "The remaining notes are on the crystal's structure and ground state.", "Nearly all the compounds of At from which the hull is built are copies of like elements' compounds, so a missing competing phase is likelier than usual.", "Spin–orbit coupling, left out unless a result names it, is strong in At. In our r²SCAN tests it raised four astatides' formation energies by 0.2 eV per At atom, lowered KAtF₄'s by as much, and narrowed the astatides' gaps by up to 0.9 eV.", "The gap in r²SCAN is typically 20 to 30% too narrow, by our tests.", "With spin–orbit coupling a gap in r²SCAN is usually too narrow, so it needn't be nearer the real one than the gap without."], "caution": "Some of these results are doubtful; see the notes after them.", "values": {"filled_shells": {"O 2p": {"electrons_per_atom": 5.2, "centre_eV": -3.03, "lower_mark_eV": -5.8, "upper_mark_eV": -1.6}, "H 1s": {"electrons_per_atom": 0.3, "centre_eV": -5.74, "lower_mark_eV": -5.9, "upper_mark_eV": -5.3}, "At 6p": {"electrons_per_atom": 5.7, "centre_eV": -1.24, "lower_mark_eV": -2.4, "upper_mark_eV": -0.4}}, "shares_within_0.3_eV_of_the_valence_band_top_percent": {"At 6p": 93, "Sr 4d": 3, "O 2p": 3, "the rest": 1}, "shares_within_0.3_eV_of_the_conduction_band_bottom_percent": {"H 1s": 4, "Sr 4d": 4, "At 6p": 3, "O 2p": 2, "the rest": 86}, "shares_of_the_highest_filled_state_percent": {"At 6p": 97, "Sr 4d": 2}, "shares_of_the_lowest_empty_state_percent": {"H 1s": 4, "Sr 4d": 4, "O 2p": 1, "the rest": 91}}, "structure": {"cell": {"a": 7.945, "b": 4.314, "c": 11.056}, "sites": [["Sr", "4c", 0.1738, 0.25, 0.0753], ["O", "4c", 0.3706, 0.25, 0.4706], ["H", "4c", 0.2912, 0.25, 0.4045], ["At", "4c", 0.4743, 0.25, 0.8203]], "relaxed_in": "r²SCAN", "starting_structure": "a guess, made by putting other elements into another crystal's structure, with its cell estimated from like compounds, by learned potentials and a fit to DFT's volumes"}, "ground_state": {"method": "r²SCAN", "program": "our DFT code", "energy_above_hull_meV_per_atom": 0, "magnetic_order": "none"}, "notes_on_the_results": {"notes": ["The rest of the states lies in shells that aren't named, such as most elements' outer s, or in no orbital, as between the atoms. At the conduction-band bottom it is so large that the named shells are a poor description. Most metals' empty p shells aren't projected on, so their neighbours' counts and shares take in part of that weight."]}, "run_times": {"this_property": ["Our DFT code, r²SCAN single point with density of states, 2 runs (16 atoms, 72 k-points, 455-point k-mesh for the density of states): 26 to 32 s each on 16 vCPUs (Intel Xeon).", "Of these, the runs added for the analysis of the shells (methods run: r²SCAN) used 6.9 vCPU-minutes.", "Of these, the runs added for the analysis of the band edges (methods run: r²SCAN) used 8.5 vCPU-minutes.", "A calculation may also rest on runs that weren't added for it."]}}